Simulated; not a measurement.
{"film": "amorphous Ga–Zn oxide (Ga:Zn = 1:5)", "defect": "two H in an oxygen vacancy", "series": "Pairs of H in oxygen vacancies in amorphous Ga–Zn oxide (Ga:Zn = 1:5), from site to site", "method": "Plane-wave PAW DFT in our DFT code, at the one k-point (¼, ¼, ¼) and at the film's own fixed lattice. r²SCAN found the structures, with the middle of a smooth cutoff at 330 eV in the searches and then at 540 eV. HSE06, DD-PBE0 and HISS are single points at those structures, at 510 eV. DD-PBE0 has 1/ε∞ = 0.288 of exact exchange, by the film's calculated ε∞, and HISS is a double range-separated hybrid. An even number of electrons was relaxed without spin, and then tested for a lower magnetic state in r²SCAN, but in the hybrids only at saddles with a narrow gap. \"HSE06, relaxed\" is no single point, but has each structure converged again in HSE06. At each charge DFT relaxed starting structures about the site, and for a full shell that stayed there a learned potential proposed more. The lowest form at the site was taken, which needn't be the lowest in the cell. Where hops were searched, it then settled, step by step, into any lower minimum that it reaches with its electrons kept, either over less than 0.2 eV or, if that minimum is no hop away, by a way no higher than its lowest hop. Values are for the settled form unless they say otherwise. At charge 0 only forms with both H on metals were searched, and others may lie lower. At +2, which was searched less widely, the pair is H₂, or one H on metal with a hydroxyl near it. A hop moves an O or H by over 1.5 Å to another site, or changes what an H is bonded to. It keeps any trapped electrons at every minimum and saddle on its way, and in r²SCAN has a barrier back of at least 0.15 eV. Its barrier is r²SCAN's highest saddle over the start, with no zero-point energy or correction for images. Where it has several, those within 0.1 eV of that one were tested too, and some lower ones, as where its prefactor is large. Its rate adds the waiting time over any of them that lengthens the wait by a quarter or more in some method. An untested one may still be the slowest. A rate is along that one way, and counts no time in any minimum but the start. A hop's end may fall further. A single hop may be undone, so these aren't the activation energies of diffusion. Climbing-image nudged elastic bands (NEBs) ran towards the likeliest neighbouring minima. A saddle was sought at each hump, and any that converged was relaxed down both sides, until saddles, or NEBs with no hump, joined the two ends, or a few rounds had run. The lowest hops found are given, with each sort of end in turn. Rates are from harmonic transition-state theory with quantum modes and no thermal expansion, times Skodje and Truhlar's tunnelling factor for a parabolic barrier. A prefactor is one saddle's rate divided by exp(−barrier/kT), so it includes the zero-point energy, which the barrier leaves out. Every method's rate has r²SCAN's prefactor, in which any other mode within 15 cm⁻¹ of zero counts as 15. The modes are the whole cell's, at the lower cutoff. Structures and charges are r²SCAN's. In, Ga and Zn count as bonded to O within 2.65, 2.35 and 2.5 Å, and to H within 2.45, 2.2 and 2.25. A bond to O is broken or made if it passes that by 0.15 Å on both sides. Coordinates are in Å from the O, the vacant site, the H or the middle of two H.", "film's_making": "The film is modelled by 7 cubic, periodic and stoichiometric cells of 150 atoms, with no surface and no hydrogen of their own. A learned potential cooled each from a melt, at 30 K/ps from 1,900 to 700 K, at no pressure. Most compositions were cooled more slowly, but those like this one then tend to crystallise. 1 more of this film's cells was dropped for beginning to crystallise. r²SCAN relaxed the cells to zero pressure, though a cube keeps a shear stress of about 1 GPa, and aged them: it put a vacancy (neutral, and +2) or a proton at each O, or a hydride beside each metal atom, relaxed, undid that and relaxed again, and kept any form that was over 0.04 eV lower with no O–O or metal–metal bond. A wider search can still find lower ones. A sputtered or ALD film isn't made so, and its structure may differ.", "known_errors": "At 34 sites r²SCAN's search was repeated with twice the effort and another seed. Of their 50 lowest barriers, 37 stayed within 0.05 eV. The rest moved by a median of 24%, and three several-fold, mostly as the defect began in another form. At the full cutoff and with opposite finite differences, 12 hops' r²SCAN prefactors moved by 0.08 of a decade (root mean square; 20%), but the harmonic approximation itself wasn't tested. Converged again in cells eight times as large, in r²SCAN at the lower cutoff, 61 barriers moved by 0.10 eV (root mean square; 12% of their mean), and most where the defect rearranges the film widely. Nine more had saddles whose filled level lay over r²SCAN's conduction edge or within 0.3 eV of it, and at least four of those ionised. Even with their electrons kept at the defect, the nine fell by 25% on average (17% in HSE06 at those structures), and two by over 75%. At the same structures, 31 r²SCAN barriers differed in VASP by 0.05 eV (root mean square; 6%). Against the RPA at the same structures, 36 barriers of defects with H were on average 12% lower in r²SCAN, and 7 to 8% in HSE06 and DD-PBE0, while HISS's scattered by 12%. For 24 of bare vacancies, the root mean square difference was 5% in HSE06 and DD-PBE0, 10% in r²SCAN and 14% in HISS.", "lab_check": "We found no measured barrier or rate that is known to be this defect's, so these values are unchecked. Models of films' anneals and transistors' drift that were built on like calculations have missed their tests against measurements.", "cell": {"atoms": "Ga12 Zn60 O78", "side_Å": 12.24, "film's_density_g/cm³": 5.27}, "site": "cell 6, site 100 (GaZn3), an O that was chosen at random, apart from its cell's others", "charges": [{"charge": "0", "start": {"vacant_O_site_in_the_perfect_film": {"its_metals_(and_how_many_O_each_has)": "Ga at 1.82 Å (4 O), Zn at 1.94 Å (4 O), Zn at 2.07 Å (5 O), Zn at 2.11 Å (4 O)", "Bader_charge_e": -1.3, "electron's_potential_energy_over_the_mean_at_O_eV": -0.0}, "hydrogen_is": "two H on metals", "hydrogen": [{"nearest_O_Å": 2.799, "its_metals": "Ga at 1.65 Å (3 O), Zn at 1.71 Å (3 O)", "other_H_Å": 2.63, "Bader_charge_e": -0.44}, {"nearest_O_Å": 2.876, "its_metals": "Zn at 1.70 Å (3 O), Zn at 1.71 Å (3 O)", "other_H_Å": 2.63, "Bader_charge_e": -0.43}]}, "search": "151 relaxations at neighbouring places, 37 NEBs and 40 saddles", "ionising": "It can give electrons to the conduction band, as it becomes one H on metal and a hydroxyl. In r²SCAN the lowest such way found has its top 1.89 eV over the start. That is only an upper bound, and has no rate, since the band lies well over its true edge at this k-point.", "hops": [{"hop": "H moves among the metals", "saddles_on_the_way": 5, "H_moves_Å": [0.13, 1.81], "film's_change": {"furthest_move": "O by 1.24 Å", "move_over_0.5_Å": "4 O and 2 Zn", "bonds_broken": "6 Zn–O", "bonds_made": "5 Zn–O"}, "saddle": {"its_unstable_mode_moves_most": "H", "hydrogen": [{"nearest_O_Å": 2.824, "its_metals": "Ga at 1.66 Å (3 O), Zn at 1.70 Å (3 O)", "other_H_Å": 3.306, "Bader_charge_e": -0.44}, {"nearest_O_Å": 2.652, "its_metals": "Zn at 1.87 Å (4 O), Zn at 1.99 Å (4 O)", "other_H_Å": 3.306, "Bader_charge_e": -0.48}], "atoms_within_3.5_Å_of_the_moving_H_xyz": "H 0.00 0.00 0.00; Zn 0.43 -1.81 -0.08; Zn -0.17 1.93 -0.46; Ga -1.62 -0.06 -1.87; Zn 1.77 -0.18 -1.87; O -1.23 -1.82 -1.48; O 1.79 1.65 -1.06; O 0.02 0.13 -2.74; O -2.39 1.21 -0.81; O 1.03 -2.07 1.86; O 0.51 2.71 1.28; O 2.46 -1.65 -0.67; Zn 2.29 1.93 0.81; H -1.86 -1.40 2.35; O 2.75 0.42 2.01; Zn 1.45 -0.64 3.06", "imaginary_wavenumber_cm⁻¹": 137}, "end": {"hydrogen_is": "two H on metals", "hydrogen": [{"nearest_O_Å": 2.824, "its_metals": "Ga at 1.66 Å (3 O), Zn at 1.70 Å (3 O)", "other_H_Å": 3.42, "Bader_charge_e": -0.44}, {"nearest_O_Å": 2.484, "its_metals": "Zn at 1.63 Å (3 O), Ga at 1.91 Å (4 O)", "other_H_Å": 3.42, "Bader_charge_e": -0.46}]}, "end_over_the_start_eV": {"r²SCAN": 0.57, "HSE06": 0.59, "DD-PBE0": 0.62, "HISS": 0.81, "HSE06, relaxed": 0.59}, "barrier_eV": {"r²SCAN": 0.82, "HSE06": 0.85, "DD-PBE0": 0.89, "HISS": 1.12, "HSE06, relaxed": 0.85}, "barrier's_range_across_methods": {"eV": 0.3, "percent_of_their_mean": 33}, "zero-point_change_eV": -0.14, "other_saddles_that_slow_it": [{"over_r²SCAN's_highest_eV": {"r²SCAN": -0.27, "HSE06": -0.25, "DD-PBE0": -0.27, "HISS": -0.42}, "imaginary_wavenumber_cm⁻¹": 97, "zero-point_change_eV": -0.02, "prefactor_THz": {"100 °C": 66.0, "250 °C": 69.0, "400 °C": 71.0}}], "rates": {"100 °C": {"prefactor_THz": 4200.0, "log10_of_the_rate_per_second": {"r²SCAN": 4.6, "HSE06": 4.1, "DD-PBE0": 3.5, "HISS": 0.5, "HSE06, relaxed": 4.1}, "range_in_decades": 4.1, "H's_rate_over_D's": 1.5}, "250 °C": {"prefactor_THz": 2100.0, "log10_of_the_rate_per_second": {"r²SCAN": 7.4, "HSE06": 7.1, "DD-PBE0": 6.7, "HISS": 4.6, "HSE06, relaxed": 7.1}, "range_in_decades": 2.9, "H's_rate_over_D's": 1.2}, "400 °C": {"prefactor_THz": 1600.0, "log10_of_the_rate_per_second": {"r²SCAN": 9.0, "HSE06": 8.7, "DD-PBE0": 8.4, "HISS": 6.8, "HSE06, relaxed": 8.7}, "range_in_decades": 2.2, "H's_rate_over_D's": 1.1}}, "notes": ["Its prefactor is unusually large, as the modes are much softer at the saddle. The harmonic rate may be too high.", "Its rates, and H's over D's (in r²SCAN), count the other saddle given too, while the barrier and the prefactor beside them are those of r²SCAN's highest alone. A height over it is from single points at both saddles, as the search left them, with spin tested only at a narrow gap. Relaxed HSE06 takes HSE06's."]}, {"hop": "from two H on metals to one H on metal and a hydroxyl", "saddles_on_the_way": 1, "H_moves_Å": [2.34, 0.11], "film's_change": {"furthest_move": "Zn by 0.60 Å", "move_over_0.5_Å": "1 Zn", "bonds_broken": "3 Zn–O", "bonds_made": "2 Zn–O"}, "saddle": {"its_unstable_mode_moves_most": "H", "hydrogen": [{"nearest_O_Å": 1.407, "next_O_Å": 2.64, "between_those_O_Å": 3.09, "nearest_O's_metals": "Ga at 1.96 Å (4 O), Zn at 2.05 Å (4 O), Zn at 2.10 Å (4 O)", "its_metals": "Ga at 1.87 Å (3 O), Zn at 2.09 Å (3 O)", "other_H_Å": 3.476, "Bader_charge_e": 0.05}, {"nearest_O_Å": 2.887, "its_metals": "Zn at 1.69 Å (3 O), Zn at 1.73 Å (3 O)", "other_H_Å": 3.476, "Bader_charge_e": -0.44}], "atoms_within_3.5_Å_of_the_moving_H_xyz": "H 0.00 0.00 0.00; O 0.17 -1.39 0.09; Ga -1.41 0.60 -1.08; Zn -0.03 2.04 0.42; Zn 2.01 -1.03 -0.85; Zn -1.80 -1.86 0.37; O -2.63 -0.09 0.20; O -1.40 -0.57 -2.48; Zn 0.51 -0.91 3.01; Zn -2.36 0.80 2.01; O 1.82 2.51 0.89; Ga 1.12 -2.98 0.74; O 2.22 -0.21 2.42; O -1.45 -0.60 2.99; O 3.37 0.20 -0.28; O -1.19 2.50 2.03; H 1.96 1.88 -2.17"}, "end": {"hydrogen_is": "one H on metal and a hydroxyl", "hydrogen": [{"nearest_O_Å": 0.972, "next_O_Å": 2.64, "between_those_O_Å": 3.34, "nearest_O's_metals": "Ga at 1.97 Å (4 O), Zn at 2.22 Å (4 O), Zn at 2.22 Å (4 O)", "other_H_Å": 4.376, "Bader_charge_e": 0.55}, {"nearest_O_Å": 2.844, "its_metals": "Zn at 1.70 Å (3 O), Zn at 1.71 Å (3 O)", "other_H_Å": 4.376, "Bader_charge_e": -0.44}], "trapped_electrons": {"of_the_highest_filled_level": "Ga with 3 O has 21% (and gains 0.68 e), Zn with 3 O has 20% (and gains 0.49 e)", "closest_of_those_metals": "Ga–Zn at 2.38 Å, against 3.08 in the perfect film"}}, "end_over_the_start_eV": {"r²SCAN": 0.42, "HSE06": 0.43, "DD-PBE0": 0.48, "HISS": 0.63, "HSE06, relaxed": 0.43}, "barrier_eV": {"r²SCAN": 1.32, "HSE06": 1.41, "DD-PBE0": 1.48, "HISS": 1.71, "HSE06, relaxed": 1.41}, "barrier's_range_across_methods": {"eV": 0.39, "percent_of_their_mean": 27}, "notes": ["It has no rates, as the start or the saddle has another imaginary mode, or the saddle none."]}, {"hop": "from two H on metals to H₂", "saddles_on_the_way": 6, "H_moves_Å": [2.97, 1.04], "film's_change": {"furthest_move": "Zn by 2.13 Å", "move_over_0.5_Å": "9 Zn and 5 O", "bonds_broken": "10 Zn–O", "bonds_made": "1 Ga–O and 13 Zn–O"}, "saddle": {"its_unstable_mode_moves_most": "H", "hydrogen": [{"nearest_O_Å": 2.625, "its_metals": "Ga at 1.83 Å (3 O), Zn at 1.90 Å (3 O)", "other_H_Å": 1.161, "Bader_charge_e": -0.15}, {"nearest_O_Å": 2.466, "its_metals": "Zn at 1.63 Å (3 O)", "other_H_Å": 1.161, "Bader_charge_e": -0.3}], "atoms_within_3.5_Å_of_the_moving_H_xyz": "H 0.00 0.00 0.00; H 0.60 0.28 -0.95; Ga -1.62 -0.81 0.26; Zn -0.22 0.73 1.74; Zn 1.14 -1.08 -1.66; O 2.33 -1.20 0.15; O -1.48 -2.08 -1.09; O -2.72 0.58 -0.29; Zn 1.28 -2.10 1.37; O -0.65 2.59 1.08; O 1.62 0.81 2.34; Zn -1.63 2.42 -0.71; O -0.37 2.16 -2.23; Zn 3.17 0.15 1.31", "imaginary_wavenumber_cm⁻¹": 952}, "end": {"hydrogen_is": "H₂", "hydrogen": [{"nearest_O_Å": 2.219, "other_H_Å": 0.749, "Bader_charge_e": -0.02}, {"nearest_O_Å": 2.184, "other_H_Å": 0.749, "Bader_charge_e": -0.01}], "trapped_electrons": {"of_the_highest_filled_level": "Ga with 3 O has 18% (and gains 0.69 e), Zn with 3 O has 17% (and gains 0.45 e), Zn with 4 O has 6% (and gains 0.11 e)", "closest_of_those_metals": "Ga–Zn at 2.40 Å, against 3.08 in the perfect film"}}, "end_over_the_start_eV": {"r²SCAN": 0.69, "HSE06": 0.72, "DD-PBE0": 0.82, "HISS": 1.16}, "barrier_eV": {"r²SCAN": 1.89, "HSE06": 2.0, "DD-PBE0": 2.11, "HISS": 2.47, "HSE06, relaxed": 2.0}, "barrier's_range_across_methods": {"eV": 0.58, "percent_of_their_mean": 27}, "zero-point_change_eV": -0.17, "rates": {"100 °C": {"prefactor_THz": 12000.0, "log10_of_the_rate_per_second": {"r²SCAN": -9.5, "HSE06": -11.0, "DD-PBE0": -12.5, "HISS": -17.3, "HSE06, relaxed": -11.0}, "range_in_decades": 7.8, "H's_rate_over_D's": 2.8}, "250 °C": {"prefactor_THz": 3400.0, "log10_of_the_rate_per_second": {"r²SCAN": -2.7, "HSE06": -3.7, "DD-PBE0": -4.8, "HISS": -8.2, "HSE06, relaxed": -3.8}, "range_in_decades": 5.6, "H's_rate_over_D's": 2.0}, "400 °C": {"prefactor_THz": 2000.0, "log10_of_the_rate_per_second": {"r²SCAN": 1.1, "HSE06": 0.3, "DD-PBE0": -0.5, "HISS": -3.2, "HSE06, relaxed": 0.3}, "range_in_decades": 4.3, "H's_rate_over_D's": 1.7}}, "notes": ["At the end, relaxing in HSE06 led to another structure, with a move of 0.6 Å, so that has no value.", "Its prefactor is unusually large, as the modes are much softer at the saddle. The harmonic rate may be too high, or another of its saddles may limit it."]}]}], "note_on_the_runs": "A run of rough relaxations has up to four, with the time of all and the steps of the longest.", "run_times": ["rough r²SCAN relaxations of a search, in our DFT code, 40 runs (151 atoms): 314 to 2,576 s each on 4 vCPUs (AMD EPYC, Intel Xeon).", "rough r²SCAN bands, with their saddles and descents, in our DFT code, 26 runs (151 atoms): 129 to 3,504 s each on 8 vCPUs (AMD EPYC, Intel Xeon).", "rough r²SCAN bands, with their saddles and descents, in our DFT code, 11 runs (151 atoms): 162 to 1,692 s each on 4 vCPUs (AMD EPYC, Intel Xeon).", "r²SCAN saddle search and single point, in our DFT code, 4 runs (151 atoms): 339 to 607 s each on 8 vCPUs (Intel Xeon).", "single points in HSE06, DD-PBE0, HISS, with the search for lower states, in our DFT code, 6 runs (151 atoms): 37 to 99 s each on one H100.", "HSE06 saddle search and single point, in our DFT code, 3 runs (151 atoms): 22 to 31 s each on one H100.", "r²SCAN relaxation and single point, in our DFT code, 3 runs (151 atoms): 170 to 183 s each on 8 vCPUs (AMD EPYC, Intel Xeon).", "HSE06 relaxation and single point, in our DFT code, 3 runs (151 atoms): 20 to 28 s each on one H100.", "the whole cell's rough r²SCAN force constants, by finite differences, in our DFT code, 5 runs (151 atoms): 146 to 207 s each on one H100.", "single points in r²SCAN, HSE06, DD-PBE0, HISS, with the search for lower states, in our DFT code, 2 runs (151 atoms): 36 to 41 s each on one H100."]}